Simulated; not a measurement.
{"series": "Selective deposition: HfCp(NMe₂)₃ [(cyclopentadienyl)tris(dimethylamido)hafnium] on a layer of thiophene on each surface", "what_changes": "the surface", "about": "These values are gathered from the members' own records, and the series may have further members that aren't given here. A pair of members is compared in the methods that have both. The methods disagree on it if two put it in opposite orders, each by more than any stated margin, and it's otherwise too close to tell if one is within that margin. Signs are counted likewise. A percentage is null where the mean size is within the margin. Agreement between methods doesn't show that they're right.", "quantities": [{"quantity": "the whole precursor's adsorption energy on the full layer, in eV", "methods_and_checks": ["Plane-wave PAW DFT on slabs in the DFT code. Learned potentials proposed the structures, r²SCAN+rVV10 converged them, and any other method is a single point on those. Energies have no zero-point terms. Each member has the fastest of its searched reactions, by transition-state theory at 250 °C and 10 Pa, so the sort can change along the series. A product can fall back until its by-product leaves, or until a further step uses it up, which is assumed to take a second. An H atom that splits off an arriving molecule on a metal is assumed not to return. The layer is one packing in a small periodic cell, on an ideal slab, and a missing molecule repeats in every cell. A real layer has a range of gaps, and boundaries and dirt, and can spread aside to make room. A co-reactant can also change it, as by hydrolysing a silane's remaining ligands. So these numbers don't say whether a real film grows. No barrier in a layer has been checked against a measurement. Forty cases on layers were searched again, from another seed and with twice the effort. In r²SCAN+rVV10, 76 bound states moved by 0.06 eV on average (5% of the binding), and three were lower by 0.2 to 0.9 eV. 126 reactions' tops moved by 0.15 eV (13% of their mean distance from the gas's level): 12 were lower by 0.2 to 1.3 eV, and 14 higher by 0.2 to 1.0. So the fastest rate at 250 °C moved over a hundredfold on 17 of 75 faces. Both searches share their potentials and their rules for sites, and can miss the same path. These are calculated steps on ideal slabs, and no forecast of whether or where a film grows, even where the methods agree. A rule that we built on such steps called 22 of 50 published cases of selective deposition rightly (44%), where always saying “no selectivity” gets 25."], "members": [{"member": "bare Cu(111)", "r²SCAN+rVV10": -0.7, "rev-vdW-DF2": -0.55, "optB88-vdW": -0.83}, {"member": "bare Ru(0001)", "r²SCAN+rVV10": -1.0, "rev-vdW-DF2": -0.84, "optB88-vdW": -1.11}, {"member": "bare W(110)", "r²SCAN+rVV10": -1.03, "rev-vdW-DF2": -0.87, "optB88-vdW": -1.14}], "agreement": {"margin": 0.1, "all methods": {"on_each_member's_sign": {"agree": 3, "disagree": 0}, "on_each_pair's_order": {"agree": 2, "disagree": 0, "too_close_to_tell": 1}}, "rev-vdW-DF2 against r²SCAN+rVV10": {"on_each_member's_sign": {"agree": 3, "disagree": 0}, "on_each_pair's_order": {"agree": 2, "disagree": 0, "too_close_to_tell": 1}, "mean_difference": 0.157, "mean_absolute_difference_as_percent_of_the_mean_size": 17.2, "mean_absolute_difference_in_changes_between_members_as_percent_of_their_mean_size": 3.0}, "optB88-vdW against r²SCAN+rVV10": {"on_each_member's_sign": {"agree": 3, "disagree": 0}, "on_each_pair's_order": {"agree": 2, "disagree": 0, "too_close_to_tell": 1}, "mean_difference": -0.117, "mean_absolute_difference_as_percent_of_the_mean_size": 12.8, "mean_absolute_difference_in_changes_between_members_as_percent_of_their_mean_size": 6.1}}}, {"quantity": "the energy of the fastest reaction's top on the full layer, from the reactants, in eV", "methods_and_checks": ["Plane-wave PAW DFT on slabs in the DFT code. Learned potentials proposed the structures, r²SCAN+rVV10 converged them, and any other method is a single point on those. Energies have no zero-point terms. Each member has the fastest of its searched reactions, by transition-state theory at 250 °C and 10 Pa, so the sort can change along the series. A product can fall back until its by-product leaves, or until a further step uses it up, which is assumed to take a second. An H atom that splits off an arriving molecule on a metal is assumed not to return. The layer is one packing in a small periodic cell, on an ideal slab, and a missing molecule repeats in every cell. A real layer has a range of gaps, and boundaries and dirt, and can spread aside to make room. A co-reactant can also change it, as by hydrolysing a silane's remaining ligands. So these numbers don't say whether a real film grows. No barrier in a layer has been checked against a measurement. Forty cases on layers were searched again, from another seed and with twice the effort. In r²SCAN+rVV10, 76 bound states moved by 0.06 eV on average (5% of the binding), and three were lower by 0.2 to 0.9 eV. 126 reactions' tops moved by 0.15 eV (13% of their mean distance from the gas's level): 12 were lower by 0.2 to 1.3 eV, and 14 higher by 0.2 to 1.0. So the fastest rate at 250 °C moved over a hundredfold on 17 of 75 faces. Both searches share their potentials and their rules for sites, and can miss the same path. These are calculated steps on ideal slabs, and no forecast of whether or where a film grows, even where the methods agree. A rule that we built on such steps called 22 of 50 published cases of selective deposition rightly (44%), where always saying “no selectivity” gets 25."], "members": [{"member": "bare Cu(111)", "note": "HfCp(NMe₂)₃ → C₁₁H₂₂HfN₃* + H*, by C–H scission. Its product has a HfC₁₁H₂₂N₃ with no bond to the face or the layer. Whether that would stay wasn't calculated.", "r²SCAN+rVV10": 1.38, "rev-vdW-DF2": 1.52, "optB88-vdW": 1.2}, {"member": "bare Ru(0001)", "note": "HfCp(NMe₂)₃ → C₁₁H₂₂HfN₃* + H*, by C–H scission.", "r²SCAN+rVV10": -0.29, "rev-vdW-DF2": -0.06, "optB88-vdW": -0.22}, {"member": "bare W(110)", "note": "HfCp(NMe₂)₃ → C₁₁H₂₂HfN₃* + H*, by C–H scission. Its product has a HfC₁₁H₂₂N₃ with no bond to the face or the layer. Whether that would stay wasn't calculated.", "r²SCAN+rVV10": 0.17, "rev-vdW-DF2": 0.28, "optB88-vdW": 0.05}], "agreement": {"margin": 0.1, "all methods": {"on_each_member's_sign": {"agree": 1, "disagree": 0, "too_close_to_tell": 2}, "on_each_pair's_order": {"agree": 3, "disagree": 0}}, "rev-vdW-DF2 against r²SCAN+rVV10": {"on_each_member's_sign": {"agree": 2, "disagree": 0, "too_close_to_tell": 1}, "on_each_pair's_order": {"agree": 3, "disagree": 0}, "mean_difference": 0.16, "mean_absolute_difference_as_percent_of_the_mean_size": 26.1, "mean_absolute_difference_in_changes_between_members_as_percent_of_their_mean_size": 7.2}, "optB88-vdW against r²SCAN+rVV10": {"on_each_member's_sign": {"agree": 2, "disagree": 0, "too_close_to_tell": 1}, "on_each_pair's_order": {"agree": 3, "disagree": 0}, "mean_difference": -0.0767, "mean_absolute_difference_as_percent_of_the_mean_size": 20.1, "mean_absolute_difference_in_changes_between_members_as_percent_of_their_mean_size": 15.0}}}, {"quantity": "the whole precursor's adsorption energy on the layer with one molecule missing, in eV", "methods_and_checks": ["Plane-wave PAW DFT on slabs in the DFT code. Learned potentials proposed the structures, r²SCAN+rVV10 converged them, and any other method is a single point on those. Energies have no zero-point terms. Each member has the fastest of its searched reactions, by transition-state theory at 250 °C and 10 Pa, so the sort can change along the series. A product can fall back until its by-product leaves, or until a further step uses it up, which is assumed to take a second. An H atom that splits off an arriving molecule on a metal is assumed not to return. The layer is one packing in a small periodic cell, on an ideal slab, and a missing molecule repeats in every cell. A real layer has a range of gaps, and boundaries and dirt, and can spread aside to make room. A co-reactant can also change it, as by hydrolysing a silane's remaining ligands. So these numbers don't say whether a real film grows. No barrier in a layer has been checked against a measurement. Forty cases on layers were searched again, from another seed and with twice the effort. In r²SCAN+rVV10, 76 bound states moved by 0.06 eV on average (5% of the binding), and three were lower by 0.2 to 0.9 eV. 126 reactions' tops moved by 0.15 eV (13% of their mean distance from the gas's level): 12 were lower by 0.2 to 1.3 eV, and 14 higher by 0.2 to 1.0. So the fastest rate at 250 °C moved over a hundredfold on 17 of 75 faces. Both searches share their potentials and their rules for sites, and can miss the same path. These are calculated steps on ideal slabs, and no forecast of whether or where a film grows, even where the methods agree. A rule that we built on such steps called 22 of 50 published cases of selective deposition rightly (44%), where always saying “no selectivity” gets 25."], "members": [{"member": "bare Cu(111)", "r²SCAN+rVV10": -0.85, "rev-vdW-DF2": -0.61, "optB88-vdW": -0.91}, {"member": "bare Ru(0001)", "r²SCAN+rVV10": -1.26, "rev-vdW-DF2": -0.97, "optB88-vdW": -1.22}, {"member": "bare W(110)", "r²SCAN+rVV10": -1.09, "rev-vdW-DF2": -0.9, "optB88-vdW": -1.15}], "agreement": {"margin": 0.1, "all methods": {"on_each_member's_sign": {"agree": 3, "disagree": 0}, "on_each_pair's_order": {"agree": 2, "disagree": 0, "too_close_to_tell": 1}}, "rev-vdW-DF2 against r²SCAN+rVV10": {"on_each_member's_sign": {"agree": 3, "disagree": 0}, "on_each_pair's_order": {"agree": 2, "disagree": 0, "too_close_to_tell": 1}, "mean_difference": 0.24, "mean_absolute_difference_as_percent_of_the_mean_size": 22.5, "mean_absolute_difference_in_changes_between_members_as_percent_of_their_mean_size": 24.4}, "optB88-vdW against r²SCAN+rVV10": {"on_each_member's_sign": {"agree": 3, "disagree": 0}, "on_each_pair's_order": {"agree": 2, "disagree": 0, "too_close_to_tell": 1}, "mean_difference": -0.0267, "mean_absolute_difference_as_percent_of_the_mean_size": 5.0, "mean_absolute_difference_in_changes_between_members_as_percent_of_their_mean_size": 24.4}}}, {"quantity": "the energy of the fastest reaction's top on the layer with one molecule missing, from the reactants, in eV", "methods_and_checks": ["Plane-wave PAW DFT on slabs in the DFT code. Learned potentials proposed the structures, r²SCAN+rVV10 converged them, and any other method is a single point on those. Energies have no zero-point terms. Each member has the fastest of its searched reactions, by transition-state theory at 250 °C and 10 Pa, so the sort can change along the series. A product can fall back until its by-product leaves, or until a further step uses it up, which is assumed to take a second. An H atom that splits off an arriving molecule on a metal is assumed not to return. The layer is one packing in a small periodic cell, on an ideal slab, and a missing molecule repeats in every cell. A real layer has a range of gaps, and boundaries and dirt, and can spread aside to make room. A co-reactant can also change it, as by hydrolysing a silane's remaining ligands. So these numbers don't say whether a real film grows. No barrier in a layer has been checked against a measurement. Forty cases on layers were searched again, from another seed and with twice the effort. In r²SCAN+rVV10, 76 bound states moved by 0.06 eV on average (5% of the binding), and three were lower by 0.2 to 0.9 eV. 126 reactions' tops moved by 0.15 eV (13% of their mean distance from the gas's level): 12 were lower by 0.2 to 1.3 eV, and 14 higher by 0.2 to 1.0. So the fastest rate at 250 °C moved over a hundredfold on 17 of 75 faces. Both searches share their potentials and their rules for sites, and can miss the same path. These are calculated steps on ideal slabs, and no forecast of whether or where a film grows, even where the methods agree. A rule that we built on such steps called 22 of 50 published cases of selective deposition rightly (44%), where always saying “no selectivity” gets 25."], "members": [{"member": "bare Cu(111)", "note": "HfCp(NMe₂)₃ → C₁₁H₂₂HfN₃* + H*, by C–H scission. Its product has a HfC₁₁H₂₂N₃ with no bond to the face or the layer. Whether that would stay wasn't calculated.", "r²SCAN+rVV10": 0.2, "rev-vdW-DF2": 0.37, "optB88-vdW": 0.03}, {"member": "bare Ru(0001)", "note": "HfCp(NMe₂)₃ → C₁₁H₂₂HfN₃* + H*, by C–H scission.", "r²SCAN+rVV10": -0.9, "rev-vdW-DF2": -0.57, "optB88-vdW": -0.74}, {"member": "bare W(110)", "note": "HfCp(NMe₂)₃ → C₁₁H₂₂HfN₃* + H*, by C–H scission. Its top is a constrained structure, and no saddle.", "r²SCAN+rVV10": -0.94, "rev-vdW-DF2": -0.75, "optB88-vdW": -0.98}], "agreement": {"margin": 0.1, "all methods": {"on_each_member's_sign": {"agree": 2, "disagree": 0, "too_close_to_tell": 1}, "on_each_pair's_order": {"agree": 2, "disagree": 0, "too_close_to_tell": 1}}, "rev-vdW-DF2 against r²SCAN+rVV10": {"on_each_member's_sign": {"agree": 3, "disagree": 0}, "on_each_pair's_order": {"agree": 2, "disagree": 0, "too_close_to_tell": 1}, "mean_difference": 0.23, "mean_absolute_difference_as_percent_of_the_mean_size": 33.8, "mean_absolute_difference_in_changes_between_members_as_percent_of_their_mean_size": 14.0}, "optB88-vdW against r²SCAN+rVV10": {"on_each_member's_sign": {"agree": 2, "disagree": 0, "too_close_to_tell": 1}, "on_each_pair's_order": {"agree": 2, "disagree": 0, "too_close_to_tell": 1}, "mean_difference": -0.0167, "mean_absolute_difference_as_percent_of_the_mean_size": 18.1, "mean_absolute_difference_in_changes_between_members_as_percent_of_their_mean_size": 28.9}}}]}